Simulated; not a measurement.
{"formula": "ScAsO4·H2O", "space_group": "P-1", "property": "Bader charges", "method": {"name": "r²SCAN, with Bader's analysis of the density", "program": "our DFT code", "known_error": "In our tests on over 100 crystals, our DFT code's and VASP's mean charges of an element differed by 0.01 e in the median, and by about 0.3 e at most, in perchlorates, where our DFT code's match a calculation with all the electrons."}, "notes": ["A Bader charge is not an oxidation state: in a salt it's usually smaller, and in an alloy it also counts how the atoms share the space.", "Our own script averages the atoms' charges, and gives any maximum of the density on a bond between two like atoms of a non-metal or metalloid to those atoms.", "The remaining notes are on the crystal's structure and ground state.", "The gap in r²SCAN is typically 20 to 30% too narrow, by our tests."], "structure": {"cell": {"a": 5.614, "b": 5.67, "c": 6.797, "alpha": 98.77, "beta": 94.41, "gamma": 107.71}, "sites": [["Sc", "2i", 0.1389, 0.2271, 0.2112], ["H", "2i", 0.3934, 0.8511, 0.2138], ["H", "2i", 0.4178, 0.8834, 0.8053], ["As", "2i", 0.2381, 0.3786, 0.7442], ["O", "2i", 0.1241, 0.1475, 0.8793], ["O", "2i", 0.1179, 0.2679, 0.5049], ["O", "2i", 0.1546, 0.6305, 0.8354], ["O", "2i", 0.4139, 0.0305, 0.227], ["O", "2i", 0.4444, 0.5445, 0.2234]], "relaxed_in": "r²SCAN", "starting_structure": "a guess, made by putting other elements into another crystal's structure, and relaxing or resizing it with learned potentials"}, "values": {"mean_charges_e": {"Sc": 2.2, "H": 0.64, "As": 2.89, "O": -1.27}, "mean_basin_volumes_Å3": {"Sc": 8.5, "H": 1.7, "As": 7.6, "O": 16.2}}, "ground_state": {"method": "r²SCAN", "program": "our DFT code", "energy_above_hull_meV_per_atom": 0, "magnetic_order": "none"}, "run_times": {"this_property": ["Our DFT code, r²SCAN single point with Bader charges (18 atoms, 216 k-points): 8 s on 16 vCPUs (AMD EPYC)."]}}